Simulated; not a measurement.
{"property": "nucleation of a metal on a surface: a small cluster, flat against heaped", "metal": "Ni", "atoms": 3, "substrate": "bare GaN(10-10)", "series": ["Ni clusters on bare GaN(10-10), by the number of atoms", "Clusters of 3 atoms on bare GaN(10-10), by the metal", "Clusters of 3 Ni atoms, by the substrate"], "slab": "The slab was cut from the bulk crystal, with 4 bilayers and a bare, relaxed back. The lowest 2 are held. Its cell has 96 atoms.", "method": "Plane-wave PAW DFT, with a dipole correction, a 2×2 k-mesh and 0.03 eV of Gaussian smearing, from which the energies are extrapolated to none. r²SCAN+rVV10 (cutoff 510 eV) chose the structures. PBEsol (510 eV) and rev-vdW-DF2 (510 eV) relaxed those again wherever they give a value, with no wider search. All are on r²SCAN+rVV10's lattice. In the DFT code each final energy had a search for lower electronic states with collinear spins, which doesn't try every magnetic order. There is no spin–orbit, zero-point or thermal term, and no vibrations were calculated. The free atom is in each method's lowest state, which needn't be the real atom's.", "search": "The learned potentials PET-MAD-S v1.6.0 and PET-OMat-S v1.0.0 (with D3) and a third one relaxed 370 random, grown and altered starts, and any that split or came within 4.3 Å of its periodic image was dropped. r²SCAN+rVV10 at 450 eV on a 1×1 k-mesh shifted off Γ began to relax 20 of their low structures, and went on with 4, of which 3 had the full settings. A potential also chose some of the relaxations' steps, but every structure here ends on DFT's own forces (at most 0.06 eV/Å, or 0.08 in the other relaxed methods).", "definitions": "A cluster is heaped if an atom sits on top of others, or stands over 1.2 Å above one and clearly further from the slab, so an upright one counts. Any other is called flat, and can be tilted, puckered or even three-dimensional. Either may be a saddle. One under which a bond of the slab has parted counts apart, as reacted. Reactions, alloying and defects weren't searched for. But for their difference, the energies are of the lower of flat and heaped, and a positive binding is a gain.", "known_errors": "This method missed our own marks against measurements. In r²SCAN+rVV10, dimers' binding on metals had a median error of 47% (0.09 eV; always guessing the measured median gives 34%), too strong in 6 of 14, with the right sign in 10 of 11 changes over 0.1 eV. Lone atoms' binding, nearly all on metals, had a median error of 26% (0.53 eV; always guessing the measured median gives 15%), too strong in 21 of 26, with the right sign in 48 of 62 changes over 0.1 eV. Whether the flat cluster of six is the lower gave the observed wetting in 50 of 59 pairs, and wrongly said 'wets' in 9 and 'does not wet' in 0, while guessing that metals alone are wetted gets 50. No nitride, silica or passivated face was among these. A search of twice the effort from another seed, on 25 random pairs of this sort, ended over 0.1 eV lower for 8 of 129 structures and as much higher for 1 (by at most 1.2 eV, or 11% of that one's binding against free atoms). It found 6 forms that the first hadn't, and missed 3. With a denser mesh (and a metal one layer thicker) or a wider sheet, the binding per atom of 12 clusters of four against free atoms moved by at most 0.09 eV (2%). Heaped less flat moved by at most 0.11 eV (10% of its mean size), but for one case whose new search missed the lowest heap, by 2.0 eV.", "doubts": ["Some of these results are doubtful; see the notes after them."], "energies_eV": {"heaped less flat, for the whole cluster (positive if flat is lower)": {"r²SCAN+rVV10": 0.8, "PBEsol": 0.92, "rev-vdW-DF2": 0.83}, "binding per atom, against lone adatoms": {"r²SCAN+rVV10": 0.74, "PBEsol": 0.75, "rev-vdW-DF2": 0.6}, "binding of the last atom, against a lone adatom": {"r²SCAN+rVV10": 0.88, "PBEsol": 1.14, "rev-vdW-DF2": 0.86}, "energy per atom over the bulk metal": {"r²SCAN+rVV10": 1.32, "PBEsol": 1.44, "rev-vdW-DF2": 1.25}, "binding per atom, against free atoms": {"r²SCAN+rVV10": 3.52, "PBEsol": 4.02, "rev-vdW-DF2": 3.63}}, "agreement_on_the_sign": {"heaped less flat, for the whole cluster (positive if flat is lower)": "all 3 methods agree", "binding per atom, against lone adatoms": "all 3 methods agree"}, "structures_in_r²SCAN+rVV10": {"surface_cell_ang": [[10.85, 0.0], [-4.94, 9.09]], "flat": {"shape": "planar", "raised_atoms": 0, "distances_between_neighbours_ang": [2.24, 2.25, 2.35], "each_atom's_nearest_in_the_slab_ang": ["Ga 2.49, Ga 2.56", "N 1.89", "N 1.91"], "heights_over_the_clean_slab's_highest_atom_but_H_ang": [2.03, 1.4, 1.46], "largest_move_of_a_slab_atom_but_H_ang": 0.34, "bader_charge_e": 0.38, "atoms'_Hirshfeld_moments_muB": [0.6, 0.6, 1.0], "moment_of_the_cell_muB": 2.0, "highest_filled_and_lowest_empty_level_on_the_mesh_from_the_vacuum_eV": [-4.35, -3.64], "binding_within_the_cluster_lifted_off_and_frozen_eV": 4.48, "binding_of_that_frozen_cluster_to_the_slab_eV": 6.09, "distance_to_its_periodic_image_ang": 8.5, "atoms_from_its_middle_ang": ["Ni -0.68 1.08 0.40", "Ni 1.31 0.01 -0.23", "Ni -0.64 -1.09 -0.17"], "nearest_slab_atoms_ang": ["N 2.31 -0.85 -1.60", "N -0.50 -2.36 -1.59", "Ga 0.69 1.94 -1.59", "Ga -1.98 0.52 -1.64", "Ga 0.60 -1.03 -2.57", "N -0.33 0.64 -2.67", "Ga 3.44 0.49 -2.45", "Ga -2.23 -2.59 -2.46", "N -2.92 2.13 -1.62", "N -0.15 3.62 -1.61", "N 2.46 2.15 -2.50", "N -3.09 -0.87 -2.50"]}, "heaped": {"shape": "planar", "raised_atoms": 1, "distances_between_neighbours_ang": [2.24, 2.25, 2.27], "each_atom's_nearest_in_the_slab_ang": ["Ga 3.72", "N 1.87", "N 1.88"], "heights_over_the_clean_slab's_highest_atom_but_H_ang": [3.33, 1.71, 1.71], "largest_move_of_a_slab_atom_but_H_ang": 0.24, "bader_charge_e": 0.26, "atoms'_Hirshfeld_moments_muB": [1.0, 0.6, 0.6], "moment_of_the_cell_muB": 2.0, "highest_filled_and_lowest_empty_level_on_the_mesh_from_the_vacuum_eV": [-4.3, -3.6], "binding_within_the_cluster_lifted_off_and_frozen_eV": 4.48, "binding_of_that_frozen_cluster_to_the_slab_eV": 5.28, "distance_to_its_periodic_image_ang": 8.9, "atoms_from_its_middle_ang": ["Ni 0.37 -0.62 1.08", "Ni 0.79 0.86 -0.54", "Ni -1.17 -0.24 -0.54"], "nearest_slab_atoms_ang": ["N 0.94 1.55 -2.27", "N -1.87 0.03 -2.26", "Ga -0.91 -1.67 -2.30", "Ga 1.84 -0.18 -2.31", "Ga -0.76 1.32 -3.12"]}}, "lone_adatom": {"binding_against_the_free_atom_eV": {"r²SCAN+rVV10": 2.78, "PBEsol": 3.27, "rev-vdW-DF2": 3.03}, "in_r²SCAN+rVV10": {"each_atom's_nearest_in_the_slab_ang": ["N 1.84"], "heights_over_the_clean_slab's_highest_atom_but_H_ang": [1.44], "largest_move_of_a_slab_atom_but_H_ang": 0.36, "bader_charge_e": 0.22, "atoms'_Hirshfeld_moments_muB": [0.3], "moment_of_the_cell_muB": 0.0, "highest_filled_and_lowest_empty_level_on_the_mesh_from_the_vacuum_eV": [-4.66, -3.92]}}, "free_atom's_unpaired_electrons": {"r²SCAN+rVV10": 2.0, "PBEsol": 2.0, "rev-vdW-DF2": 2.0, "HSE06+D3(BJ)": 2.0}, "bulk_metal_cohesive_energy_eV": {"r²SCAN+rVV10": 4.85, "PBEsol": 5.46, "rev-vdW-DF2": 4.88}, "clean_slab_in_r²SCAN+rVV10": {"band_edges_from_the_vacuum_on_a_2x2_mesh_through_Gamma_eV": [-5.87, -3.91]}, "other_runs": "Those of the lone adatom, the clean slab and the other references are in this pair's record of two atoms, and each smaller cluster's in its own.", "notes_on_the_results": {"doubts": ["The program questioned the state or energy of the free atom in rev-vdW-DF2 (unconfirmed_state)."]}, "run_times": ["relaxations with a learned potential, and not DFT, 4 runs (99 atoms): 1 to 13 s each on one shared H100.", "search for a cluster's structures on the learned potential PET-MAD-S v1.6.0 (99 atoms): 287 s on 8 vCPUs (Intel Xeon).", "search for a cluster's structures on the learned potential PET-OMat-S v1.0.0 (99 atoms): 383 s on 8 vCPUs (AMD EPYC).", "r²SCAN+rVV10 points of a first look at a cluster, in the DFT code, 8 runs (99 atoms): 76 to 193 s each on 8 vCPUs (AMD EPYC).", "r²SCAN+rVV10 points of a first look at a cluster (first steps chosen on PET-MAD-S v1.6.0, corrected to them), in the DFT code, 5 runs (99 atoms): 97 to 230 s each on 8 vCPUs (AMD EPYC).", "r²SCAN+rVV10 points of a first look at a cluster (first steps chosen on PET-OMat-S v1.0.0, corrected to them), in the DFT code, 7 runs (99 atoms): 107 to 242 s each on 8 vCPUs (AMD EPYC).", "r²SCAN+rVV10 points that relax a cluster, in the DFT code, 2 runs (99 atoms): 49 to 138 s each on 8 vCPUs (AMD EPYC).", "r²SCAN+rVV10 points that relax a cluster (first steps chosen on PET-OMat-S v1.0.0, corrected to them), in the DFT code (99 atoms): 734 s on 8 vCPUs (AMD EPYC).", "r²SCAN+rVV10 points that relax a cluster (first steps chosen on PET-MAD-S v1.6.0, corrected to them), in the DFT code (99 atoms): 111 s on 8 vCPUs (AMD EPYC).", "r²SCAN+rVV10 points that relax a cluster, with the search for lower states, in the DFT code, 2 runs (99 atoms): 689 to 1,738 s each on 16 vCPUs (AMD EPYC).", "r²SCAN+rVV10 points that relax a cluster, with the search for lower states (first steps chosen on PET-MAD-S v1.6.0, corrected to them), in the DFT code (99 atoms): 969 s on 16 vCPUs (AMD EPYC).", "PBEsol points that relax a cluster, with the search for lower states, in the DFT code (99 atoms): 374 s on 16 vCPUs (AMD EPYC).", "rev-vdW-DF2 points that relax a cluster, with the search for lower states, in the DFT code (99 atoms): 494 s on 16 vCPUs (AMD EPYC 9R45).", "r²SCAN+rVV10 single points of a cluster lifted off its slab, with the search for lower states, in the DFT code, 2 runs (3 atoms): 178 to 240 s each on 8 vCPUs (AMD EPYC).", "PBEsol points that relax a cluster, with the search for lower states (first steps chosen on PET-MAD-S v1.6.0, corrected to them), in the DFT code (99 atoms): 364 s on 16 vCPUs (AMD EPYC).", "rev-vdW-DF2 points that relax a cluster, with the search for lower states (first steps chosen on PET-MAD-S v1.6.0, corrected to them), in the DFT code (99 atoms): 1,364 s on 16 vCPUs (Intel Xeon)."]}